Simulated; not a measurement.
{"material": "F-43m BN(100) on P-4m2 Ga₂AsP(001) [zincblende (100)]", "family": "junctions of semiconductors and insulators", "design": {"substrate": "Ga2AsP", "film": "BN F-43m", "fit": 1}, "method": "One abrupt interface between two stoichiometric slabs in vacuum, at 0 K, with the film strained to the substrate. Indices are on the axes of each space group's standard setting. Each crystal was relaxed beforehand in r²SCAN+rVV10 in VASP. The learned potential PET-MAD ranked its faces and endings, and with D3 chose the arrangement, and but for magnetic metals and some other magnets set the film's thinning and inner displacements and each slab's far face, which DFT holds as they are. r²SCAN+rVV10 in our DFT code (PAW, 480 eV, dipole correction) relaxed up to 6 Å on each side of the interface, and the same atoms of each slab alone, for up to three pairs of endings. The values are those of the pair with the highest work of separation less the cost of its two cuts, which is the potential's less what the bare slabs gain in DFT. A further search with PET-MAD and D3 then tried Ga₂AsP(001) with endings that keep alternate atoms of a plane, as on a chessboard. Its best pair of endings was relaxed in the same way, with its next if that was within 0.5 J/m², unless the potential put them over 1.5 J/m² behind the first search's best. They're ranked against single points of the first search's leading pair on that build. In that ranking the cuts' costs are from the bare slabs' DFT energies, with the potential's allowance for one face of a slab having relaxed more than the other. Any lead of under 0.4 J/m² then counts as a tie, as does one against a further pair that rests on the cost of a slab whose two faces are unlike. Band edges are those of the unstrained bulk crystals in HSE06, plus any spin–orbit shift, lined up by the atoms' potentials in each slab's middle, and followed to the interface along any field there. The spin–orbit shifts of Ga₂AsP are from r²SCAN in VASP.", "check_against_measurements": {"summary": "The valence offsets were compared with published measurements on 103 pairs, whatever face was measured, and the conduction offsets on 40, many of them derived from measured gaps. They were 0.91 and 0.93 eV off (root mean square). Half of the valence offsets were within 0.38 eV, but 19 missed by over 1 eV, and the worst by 3.9 eV. Sorted afterwards, those with a face that is said to be made neutral by a partly filled plane, or with a warning of a field, did no better than predicting no change, and those with a gap of over 6 eV were about 1.2 eV off. The work and the dipole are unchecked. About a fifth of the library was added after this comparison: most of its magnets, ordered alloys and semimetals, every crystal of over 24 atoms, and those with Pr, Nd or a noble gas.", "properties": {"valence offset": {"bar": "missed, with a mean error in a change of 0.92 eV, against a bar of 0.35 and 1.76 for predicting no change", "least_change_taken_as_resolved": "0.95 eV"}, "conduction offset": {"bar": "missed, with a mean error in a change of 0.70 eV, against a bar of 0.35 and 1.42 for predicting no change", "least_change_taken_as_resolved": "0.95 eV"}}}, "known_limit": "Our DFT code often warns that a k-mesh, which is shifted off Γ, lacks the crystal's symmetry. For 107 bulk crystals with that warning, the HSE06 gaps were within 0.1 eV of VASP's. Its effect on the slabs is untested.", "warnings": ["Under this face, Ga₂AsP's ordered cell has planes with unlike shares of As and P, where a random alloy's are alike. So its bare levels and the values belong to this ordering and ending, and needn't be the alloy's.", "Ga₂AsP is a small ordered cell, which stands for a crystal whose mixed atoms are usually disordered. Its gap and band edges may differ from a random one's by a few tenths of an eV.", "Nothing tests how far the two crystals would react in time, or whether this interface could be grown. Other faces, endings or oxygen contents can give very different values."], "caution": "Some of these results are doubtful; see the notes after them.", "substrate": {"formula": "Ga2AsP", "space_group": "P-4m2", "lattice_lengths_A": [3.912, 3.912, 5.561], "face": "(001)", "cells_in_the_ending": 2, "outer_planes_before_relaxing": "Ga, P₂ at 1.3 Å, Ga₂ at 2.7 Å", "on_the_relaxed_bare_face": "each element's outermost atom lies at a depth of 0.0 Å for Ga, 0.2 Å for P and 3.1 Å for As", "hse06_gap_eV": 1.76, "r2scan_rvv10_gap_without_spin_orbit_coupling_eV": 1.45, "spin_orbit_coupling_included": true, "bare_ionisation_energy_eV": 5.08, "bare_electron_affinity_eV": 3.32}, "film": {"formula": "BN", "space_group": "F-43m", "lattice_lengths_A": [3.611, 3.611, 3.611], "face": "(100)", "cells_in_the_ending": 2, "outer_planes_before_relaxing": "B, N₂ at 0.9 Å, B₂ at 1.8 Å, N₂ at 2.7 Å", "on_the_relaxed_bare_face": "each element's outermost atom lies at a depth of 0.0 Å for B and 0.4 Å for N", "note": "The lattice lengths are the unstrained crystal's, and the bare levels the strained film's.", "hse06_gap_eV": 5.79, "r2scan_rvv10_gap_without_spin_orbit_coupling_eV": 4.96, "spin_orbit_coupling_included": false, "bare_ionisation_energy_eV": 5.9, "bare_electron_affinity_eV": 0.1}, "fit": "10 cells of BN(100) on 4 of Ga₂AsP(001), with [012] along [010], in 61.2 Å² and 224 atoms; the film is strained by −3.1% and −3.1% in the plane and +1.4% along its normal", "values": {"valence_offset_eV": -0.87, "conduction_offset_eV": 3.16, "work_of_separation_J_per_m2": null, "shortest_distance_across_A": 1.75, "interface_dipole_eV": null, "alignment": "straddling (type I), with the lower conduction edge in Ga₂AsP and the higher valence edge in Ga₂AsP"}, "standard_errors": {"work_of_separation_J_per_m2": null, "valence_offset_eV": 0.71, "conduction_offset_eV": 0.71, "interface_dipole_eV": null, "shortest_distance_across_A": 0.06}, "definitions": {"valence_offset_eV": "The film's valence edge less the substrate's.", "conduction_offset_eV": "The film's conduction edge less the substrate's.", "work_of_separation_J_per_m2": "The energy to part the interface into two relaxed slabs, with the film still strained.", "shortest_distance_across_A": "The shortest distance between an atom of the substrate and one of the film.", "interface_dipole_eV": "How far joining raises the film's levels against the substrate's, from where a common vacuum level puts them.", "standard_errors": "Rough allowances for tied endings, a field in a slab, charge in r²SCAN's bands or a semimetal's gap on the k-mesh. They aren't statistical, and leave out the method's own error."}, "search": ["Ga₂AsP(001) is made neutral by a partly filled outer plane, and ends, before relaxing and in 2 cells of its face, in Ga, P₂ at 1.3 Å, Ga₂ at 2.7 Å", "BN(100) is made neutral by a partly filled outer plane, and ends, before relaxing and in 2 cells of its face, in B, N₂ at 0.9 Å, B₂ at 1.8 Å, N₂ at 2.7 Å", "Ga₂AsP's indices are on its ordered cell's axes, and its (001) is the (100) face of its parent zincblende"], "other_endings": null, "bonding": "shortest distance across 1.75 Å (N–P, the film's atom first); contacts within 1.17 times their covalent radii and 0.7 Å of both atoms' shortest: N–P 3.3 per nm² at 1.75 Å, B–P 6.5 per nm² at 1.93–2.03 Å, N–Ga 6.5 per nm² at 1.94–1.96 Å, B–Ga 1.6 per nm² at 2.17 Å", "structure": {"cell_A": [[0.0, 7.824, 0.0], [-7.824, 0.0, 0.0], [0.0, 0.0, 50.4]], "symbols": "Ga As As Ga Ga P P Ga Ga As As Ga Ga P P Ga Ga As As Ga Ga P P Ga Ga As As Ga Ga P P Ga Ga As As Ga Ga P P Ga Ga As As Ga Ga P P Ga Ga As As Ga Ga P P Ga Ga As As Ga Ga P P Ga B N N B B N N B B N N B B N N B B N N B B N N B B N N B B N N B B N N B B N N B B N N B B N N B B N N B B N N B B N N B B N N B B N N B B N N B B N N B B N N B B N N B B N N B B N N B B N N B B N N B B N N B B N N B B N N B B N N B B N N B B N N B B N N B B N N B B N N B B N N B B N N B B N N B B N N B B N N B B N N B", "substrate_atoms": 64, "positions_from_the_learned_potential_A": [[-1.96, 3.92, 7.56], [-0.32, 0.0, 7.67], [-7.5, 3.92, 7.67], [-7.82, 5.87, 9.2], [-0.0, 1.96, 9.2], [-5.87, 1.95, 10.57], [-5.87, 5.88, 10.57], [-5.87, 3.91, 11.9], [-1.96, 3.91, 11.9], [0.0, 0.0, 13.34], [0.0, 3.91, 13.34], [0.0, 5.87, 14.78], [0.0, 1.96, 14.78], [-5.87, 1.96, 16.12], [-5.87, 5.87, 16.12], [-5.87, 3.91, 17.47], [-1.96, 3.91, 17.47], [0.0, 0.0, 18.9], [0.0, 3.91, 18.9], [0.0, 5.87, 20.34], [0.0, 1.96, 20.34], [-5.87, 1.96, 21.69], [-5.87, 5.87, 21.69], [-5.86, 3.91, 23.03], [-2.0, 3.9, 23.05], [-7.78, 7.66, 24.36], [-7.82, 3.97, 24.49], [-0.15, 5.89, 26.05], [-0.1, 1.84, 25.55], [-6.61, 1.73, 28.42], [-5.85, 6.07, 27.05], [-4.86, 4.29, 28.18], [-5.87, 0.0, 7.56], [-4.23, 3.92, 7.67], [-3.59, 0.01, 7.67], [-3.91, 1.96, 9.2], [-3.91, 5.87, 9.2], [-1.96, 5.86, 10.57], [-1.95, 1.96, 10.57], [-1.96, 0.0, 11.9], [-5.87, 0.0, 11.9], [-3.91, 3.91, 13.34], [-3.91, 0.0, 13.34], [-3.91, 1.96, 14.78], [-3.91, 5.87, 14.78], [-1.96, 5.87, 16.12], [-1.96, 1.96, 16.12], [-1.96, 0.0, 17.47], [-5.87, 0.0, 17.47], [-3.91, 3.91, 18.9], [-3.91, 0.0, 18.9], [-3.91, 1.96, 20.34], [-3.91, 5.87, 20.34], [-1.96, 5.87, 21.69], [-1.96, 1.96, 21.69], [-2.01, 0.01, 23.01], [-5.78, 0.0, 22.99], [-3.96, 3.8, 24.56], [-3.9, 0.29, 24.51], [-3.68, 2.14, 26.52], [-4.04, 5.98, 25.52], [-2.33, 6.06, 27.07], [-1.45, 2.11, 27.3], [-3.41, 0.13, 28.13], [-6.52, 1.49, 42.84], [-5.35, 5.81, 42.43], [-6.12, 0.3, 42.44], [-6.52, 5.4, 41.51], [-7.3, 7.75, 41.51], [-6.9, 6.58, 40.6], [-4.57, 7.36, 40.6], [-6.52, 1.49, 39.68], [-5.74, 6.97, 39.68], [-5.35, 5.79, 38.78], [-6.13, 0.32, 38.78], [-6.52, 5.4, 37.86], [-7.3, 7.75, 37.86], [-6.91, 6.58, 36.94], [-4.56, 7.36, 36.94], [-6.52, 1.49, 36.03], [-5.74, 6.97, 36.03], [-5.35, 5.79, 35.11], [-6.13, 0.32, 35.11], [-4.95, 0.71, 34.2], [-7.3, 7.75, 34.2], [-6.91, 6.58, 33.28], [-4.56, 7.36, 33.28], [-6.52, 1.48, 32.38], [-5.73, 6.97, 32.36], [-5.33, 5.79, 31.44], [-6.14, 0.33, 31.45], [-4.97, 0.68, 30.51], [-7.32, 7.72, 30.54], [-6.92, 6.6, 29.68], [-4.65, 7.34, 29.55], [-5.85, 6.86, 28.83], [-0.26, 6.19, 42.84], [-6.91, 2.68, 42.43], [-7.69, 5.0, 42.44], [-0.26, 2.27, 41.51], [-1.04, 4.62, 41.51], [-0.64, 3.45, 40.6], [-6.14, 4.23, 40.6], [-0.26, 6.18, 39.68], [-7.3, 3.84, 39.68], [-6.91, 2.66, 38.78], [-7.69, 5.01, 38.78], [-0.26, 2.27, 37.86], [-1.04, 4.62, 37.86], [-0.65, 3.45, 36.94], [-6.13, 4.23, 36.94], [-0.26, 6.19, 36.03], [-7.3, 3.84, 36.03], [-6.91, 2.66, 35.11], [-7.69, 5.01, 35.11], [-6.52, 5.4, 34.2], [-1.04, 4.62, 34.2], [-0.65, 3.45, 33.28], [-6.13, 4.23, 33.28], [-0.25, 6.19, 32.38], [-7.3, 3.84, 32.39], [-6.9, 2.65, 31.48], [-7.68, 5.02, 31.5], [-6.55, 5.41, 30.53], [-1.02, 4.64, 30.56], [-0.62, 3.47, 29.73], [-6.17, 4.21, 29.66], [-7.26, 3.51, 29.05], [-3.39, 7.75, 42.84], [-2.22, 4.24, 42.43], [-2.99, 6.56, 42.44], [-3.39, 3.84, 41.51], [-4.17, 6.19, 41.51], [-3.77, 5.01, 40.6], [-1.44, 5.79, 40.6], [-3.39, 7.75, 39.68], [-2.61, 5.4, 39.68], [-2.22, 4.23, 38.78], [-3.0, 6.58, 38.78], [-3.39, 3.84, 37.86], [-4.17, 6.19, 37.86], [-3.78, 5.01, 36.94], [-1.43, 5.79, 36.94], [-3.39, 7.75, 36.03], [-2.61, 5.4, 36.03], [-2.22, 4.23, 35.11], [-3.0, 6.58, 35.11], [-1.82, 6.97, 34.2], [-4.17, 6.19, 34.2], [-3.78, 5.01, 33.28], [-1.43, 5.79, 33.28], [-3.4, 7.75, 32.36], [-2.61, 5.41, 32.36], [-2.21, 4.23, 31.47], [-3.01, 6.59, 31.44], [-1.8, 6.97, 30.53], [-4.16, 6.18, 30.49], [-3.68, 5.02, 29.57], [-1.41, 5.79, 29.73], [-2.46, 5.46, 28.88], [-4.96, 4.62, 42.84], [-3.79, 1.11, 42.43], [-4.56, 3.43, 42.44], [-4.95, 0.71, 41.51], [-5.74, 3.06, 41.51], [-5.34, 1.88, 40.6], [-3.01, 2.66, 40.6], [-4.95, 4.62, 39.68], [-4.17, 2.27, 39.68], [-3.78, 1.1, 38.78], [-4.56, 3.45, 38.78], [-4.95, 0.71, 37.86], [-5.74, 3.06, 37.86], [-5.35, 1.88, 36.94], [-3.0, 2.66, 36.94], [-4.95, 4.62, 36.03], [-4.17, 2.27, 36.03], [-3.78, 1.1, 35.11], [-4.56, 3.45, 35.11], [-3.39, 3.84, 34.2], [-5.74, 3.06, 34.2], [-5.35, 1.88, 33.28], [-3.0, 2.66, 33.28], [-4.95, 4.63, 32.37], [-4.17, 2.27, 32.37], [-3.8, 1.08, 31.45], [-4.55, 3.46, 31.46], [-3.35, 3.84, 30.52], [-5.72, 3.07, 30.59], [-5.33, 1.89, 29.61], [-3.05, 2.64, 29.69], [-4.13, 2.33, 28.79], [-1.83, 3.06, 42.84], [-0.66, 7.37, 42.43], [-1.43, 1.87, 42.44], [-1.82, 6.97, 41.51], [-2.61, 1.49, 41.51], [-2.21, 0.32, 40.6], [-7.7, 1.1, 40.6], [-1.82, 3.05, 39.68], [-1.04, 0.71, 39.68], [-0.65, 7.36, 38.78], [-1.43, 1.88, 38.78], [-1.82, 6.97, 37.86], [-2.61, 1.49, 37.86], [-2.22, 0.32, 36.94], [-7.69, 1.1, 36.94], [-1.82, 3.06, 36.03], [-1.04, 0.71, 36.03], [-0.65, 7.36, 35.11], [-1.43, 1.88, 35.11], [-0.26, 2.27, 34.2], [-2.61, 1.49, 34.2], [-2.22, 0.32, 33.28], [-7.69, 1.1, 33.28], [-1.83, 3.07, 32.38], [-1.05, 0.71, 32.38], [-0.65, 7.37, 31.47], [-1.45, 1.88, 31.49], [-0.3, 2.31, 30.6], [-2.63, 1.51, 30.55], [-2.16, 0.35, 29.64], [-7.75, 1.1, 29.6], [-1.17, 0.97, 28.85]], "relaxed_positions_A": [[-1.96, 3.92, 7.56], [-0.32, 0.0, 7.67], [-7.5, 3.92, 7.67], [-7.82, 5.87, 9.2], [-0.0, 1.96, 9.2], [-5.87, 1.95, 10.57], [-5.87, 5.88, 10.57], [-5.87, 3.91, 11.9], [-1.96, 3.91, 11.9], [0.0, 0.0, 13.34], [0.0, 3.91, 13.34], [0.0, 5.87, 14.78], [0.0, 1.96, 14.78], [-5.87, 1.96, 16.12], [-5.87, 5.87, 16.12], [-5.87, 3.91, 17.47], [-1.96, 3.91, 17.47], [0.0, 0.0, 18.9], [0.0, 3.91, 18.9], [0.0, 5.87, 20.34], [0.0, 1.96, 20.34], [-5.87, 1.96, 21.69], [-5.87, 5.87, 21.69], [-5.86, 3.9, 23.04], [-2.0, 3.9, 23.06], [-7.78, 7.63, 24.39], [-7.83, 3.96, 24.49], [-0.16, 5.86, 26.1], [-0.2, 1.82, 25.56], [-6.58, 1.74, 28.48], [-5.84, 6.07, 27.1], [-4.88, 4.3, 28.25], [-5.87, 0.0, 7.56], [-4.23, 3.92, 7.67], [-3.59, 0.01, 7.67], [-3.91, 1.96, 9.2], [-3.91, 5.87, 9.2], [-1.96, 5.86, 10.57], [-1.95, 1.96, 10.57], [-1.96, 0.0, 11.9], [-5.87, 0.0, 11.9], [-3.91, 3.91, 13.34], [-3.91, 0.0, 13.34], [-3.91, 1.96, 14.78], [-3.91, 5.87, 14.78], [-1.96, 5.87, 16.12], [-1.96, 1.96, 16.12], [-1.96, 0.0, 17.47], [-5.87, 0.0, 17.47], [-3.91, 3.91, 18.9], [-3.91, 0.0, 18.9], [-3.91, 1.96, 20.34], [-3.91, 5.87, 20.34], [-1.96, 5.87, 21.69], [-1.96, 1.96, 21.69], [-1.99, 0.01, 23.02], [-5.79, 0.01, 23.01], [-3.95, 3.76, 24.56], [-3.89, 0.25, 24.5], [-3.62, 2.03, 26.51], [-4.04, 5.94, 25.55], [-2.33, 6.04, 27.12], [-1.41, 2.22, 27.36], [-3.4, 0.11, 28.21], [-6.52, 1.51, 42.91], [-5.35, 5.83, 42.5], [-6.13, 0.32, 42.51], [-6.52, 5.42, 41.58], [-7.31, 7.77, 41.58], [-6.91, 6.6, 40.67], [-4.58, 7.38, 40.67], [-6.52, 1.51, 39.75], [-5.74, 6.99, 39.75], [-5.35, 5.81, 38.84], [-6.13, 0.34, 38.84], [-6.52, 5.42, 37.93], [-7.31, 7.77, 37.93], [-6.91, 6.6, 37.01], [-4.57, 7.38, 37.01], [-6.52, 1.51, 36.1], [-5.74, 6.99, 36.1], [-5.35, 5.81, 35.18], [-6.13, 0.34, 35.18], [-4.96, 0.73, 34.27], [-7.31, 7.77, 34.27], [-6.91, 6.6, 33.35], [-4.57, 7.38, 33.35], [-6.52, 1.5, 32.44], [-5.74, 6.98, 32.43], [-5.33, 5.8, 31.5], [-6.14, 0.34, 31.51], [-4.97, 0.69, 30.59], [-7.31, 7.73, 30.6], [-6.91, 6.6, 29.72], [-4.64, 7.35, 29.61], [-5.83, 6.87, 28.91], [-0.26, 6.2, 42.91], [-6.92, 2.7, 42.5], [-7.69, 5.02, 42.51], [-0.26, 2.29, 41.58], [-1.05, 4.64, 41.58], [-0.65, 3.47, 40.67], [-6.14, 4.25, 40.67], [-0.26, 6.2, 39.75], [-7.31, 3.86, 39.75], [-6.91, 2.68, 38.84], [-7.7, 5.03, 38.84], [-0.26, 2.29, 37.93], [-1.05, 4.64, 37.93], [-0.65, 3.47, 37.01], [-6.13, 4.25, 37.01], [-0.26, 6.2, 36.1], [-7.31, 3.86, 36.1], [-6.91, 2.68, 35.18], [-7.7, 5.03, 35.18], [-6.52, 5.42, 34.27], [-1.05, 4.64, 34.27], [-0.65, 3.47, 33.35], [-6.13, 4.25, 33.35], [-0.26, 6.21, 32.44], [-7.31, 3.87, 32.45], [-6.91, 2.67, 31.54], [-7.68, 5.05, 31.55], [-6.55, 5.43, 30.59], [-1.03, 4.66, 30.63], [-0.64, 3.48, 29.78], [-6.18, 4.23, 29.71], [-7.27, 3.54, 29.12], [-3.39, 7.77, 42.91], [-2.22, 4.26, 42.5], [-3.0, 6.58, 42.51], [-3.39, 3.86, 41.58], [-4.18, 6.2, 41.58], [-3.78, 5.03, 40.67], [-1.45, 5.81, 40.67], [-3.39, 7.77, 39.75], [-2.61, 5.42, 39.75], [-2.22, 4.25, 38.84], [-3.0, 6.6, 38.84], [-3.39, 3.86, 37.93], [-4.18, 6.2, 37.93], [-3.78, 5.03, 37.01], [-1.44, 5.81, 37.01], [-3.39, 7.77, 36.1], [-2.61, 5.42, 36.1], [-2.22, 4.25, 35.18], [-3.0, 6.6, 35.18], [-1.83, 6.99, 34.27], [-4.18, 6.2, 34.27], [-3.78, 5.03, 33.35], [-1.44, 5.81, 33.35], [-3.4, 7.76, 32.43], [-2.61, 5.42, 32.43], [-2.22, 4.24, 31.54], [-3.0, 6.61, 31.5], [-1.79, 6.98, 30.59], [-4.16, 6.19, 30.57], [-3.69, 5.04, 29.63], [-1.41, 5.81, 29.76], [-2.47, 5.45, 28.96], [-4.96, 4.64, 42.91], [-3.79, 1.13, 42.5], [-4.56, 3.45, 42.51], [-4.96, 0.73, 41.58], [-5.74, 3.07, 41.58], [-5.34, 1.9, 40.67], [-3.01, 2.68, 40.67], [-4.96, 4.64, 39.75], [-4.18, 2.29, 39.75], [-3.78, 1.12, 38.84], [-4.57, 3.47, 38.84], [-4.96, 0.73, 37.93], [-5.74, 3.07, 37.93], [-5.35, 1.9, 37.01], [-3.0, 2.68, 37.01], [-4.96, 4.64, 36.1], [-4.18, 2.29, 36.1], [-3.78, 1.12, 35.18], [-4.57, 3.47, 35.18], [-3.39, 3.86, 34.27], [-5.74, 3.07, 34.27], [-5.35, 1.9, 33.35], [-3.0, 2.68, 33.35], [-4.95, 4.64, 32.44], [-4.18, 2.29, 32.43], [-3.8, 1.1, 31.51], [-4.56, 3.48, 31.52], [-3.35, 3.85, 30.58], [-5.73, 3.09, 30.65], [-5.32, 1.9, 29.67], [-3.04, 2.67, 29.72], [-4.12, 2.36, 28.86], [-1.83, 3.08, 42.91], [-0.66, 7.39, 42.5], [-1.43, 1.89, 42.51], [-1.83, 6.99, 41.58], [-2.61, 1.51, 41.58], [-2.21, 0.34, 40.67], [-7.71, 1.12, 40.67], [-1.83, 3.07, 39.75], [-1.05, 0.73, 39.75], [-0.65, 7.38, 38.84], [-1.44, 1.9, 38.84], [-1.83, 6.99, 37.93], [-2.61, 1.51, 37.93], [-2.22, 0.34, 37.01], [-7.7, 1.12, 37.01], [-1.83, 3.07, 36.1], [-1.05, 0.73, 36.1], [-0.65, 7.38, 35.18], [-1.44, 1.9, 35.18], [-0.26, 2.29, 34.27], [-2.61, 1.51, 34.27], [-2.22, 0.34, 33.35], [-7.7, 1.12, 33.35], [-1.84, 3.08, 32.45], [-1.05, 0.72, 32.44], [-0.65, 7.39, 31.53], [-1.45, 1.9, 31.54], [-0.31, 2.33, 30.66], [-2.64, 1.54, 30.61], [-2.16, 0.38, 29.68], [-7.72, 1.12, 29.65], [-1.14, 1.02, 28.91]], "largest_force_eV_per_A": 0.198}, "notes_on_the_results": {"warnings": ["Ga₂AsP's bare levels, and so the dipole, are those of its partly filled plane, and may be far from a real surface's. So may the line-up, where the crystals hardly bond.", "BN's bare levels, and so the dipole, are those of its partly filled plane, and may be far from a real surface's. So may the line-up, where the crystals hardly bond.", "The joined cell has rearranged, moving an atom of Ga in Ga₂AsP by 1.5 Å, and another search could end elsewhere.", "The crystals have begun to react or mix, and the values include that. These atoms have lost at least half of their shortest bonds to their own crystal, and are bonded to the other: 1 P of Ga₂AsP (from Ga to N) and 1 Ga of Ga₂AsP (from P to N).", "Another arrangement ties with the reported one, so its values could have come first."], "why_null": "Values of other_endings, work_of_separation_J_per_m2 and interface_dipole_eV that aren't known to be sound are left out."}, "run_times": ["structure search with the learned potential PET-MAD and D3 (224 atoms): 1,015 s on 16 vCPUs (AMD EPYC).", "r²SCAN+rVV10 potentials and edges of a bulk crystal in our DFT code, 2 runs (2 to 4 atoms): 5 to 7 s each on 16 vCPUs (AMD EPYC, Intel Xeon).", "HSE06 band edges of a bulk crystal in our DFT code, 2 runs (2 to 4 atoms): 6 s each on 16 vCPUs (AMD EPYC).", "r²SCAN+rVV10 relaxation of a slab in our DFT code, 8 runs (64 to 224 atoms): 50 to 1,282 s each on 16 vCPUs (AMD EPYC).", "r²SCAN+rVV10 single point of a slab in our DFT code, 7 runs (64 to 224 atoms): 71 to 688 s each on 16 vCPUs (AMD EPYC, Intel Xeon).", "structure search with the learned potential PET-MAD and D3 (224 atoms): 788 s on 16 vCPUs (Intel Xeon).", "r²SCAN+rVV10 single point of a slab in our DFT code, 3 runs (224 atoms): 296 to 834 s each on 16 vCPUs (AMD EPYC, Intel Xeon).", "r²SCAN+rVV10 single point of a slab in our DFT code, 5 runs (64 to 160 atoms): 77 to 205 s each on 8 vCPUs (AMD EPYC, Intel Xeon).", "potentials and band edges of a bulk crystal in our DFT code, in r²SCAN+rVV10, 2 runs (2 to 4 atoms): 5 to 10 s each on 16 vCPUs (AMD EPYC, Intel Xeon).", "r²SCAN+rVV10 relaxation of a slab in our DFT code, 2 runs (224 atoms): 576 to 852 s each on 16 vCPUs (AMD EPYC).", "r²SCAN+rVV10 relaxation of a slab in our DFT code, 3 runs (64 to 160 atoms): 72 to 120 s each on 8 vCPUs (AMD EPYC).", "energies of bare slabs, with their faces cut and relaxed, in the learned potential PET-MAD with D3, 2 runs (160 atoms): 39 s each on 4 vCPUs (Intel Xeon).", "HSE06 band edges of Ga₂AsP, at listed points and over the zone, in our DFT code (4 atoms): 11 s on 16 vCPUs (Intel Xeon).", "HSE06 band edges of BN, at listed points and over the zone, in our DFT code (2 atoms): 7 s on 16 vCPUs (AMD EPYC)."]}